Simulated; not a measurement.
{"reaction": "WCl6 + SiH3N(CH3)2 → W(N(CH3)2)Cl5 + SiH3Cl", "what": "Exchange of ligands in the gas: Cl on W changes places with N(CH3)2 on the Si of SiH3N(CH3)2.", "about": "One reaction of two uncharged molecules in the gas. The first is a precursor for atomic layer or chemical vapour deposition, a fragment of one or the product of its earlier exchanges, and the other a co-reactant, etchant, by-product or radical that it may meet. Such reactions run where doses overlap, and are only analogues of those on a surface. The reaction was listed by rule, so the same pair may react faster in another way, and its molecules may never have been made. Each is taken as a monomer, though some, such as BH3 and many of Al's, dimerise. Formulas show which atoms are joined, and no multiple bonds.", "method": {"program": "PySCF 2.15.1, in Gaussian basis sets with density fitting. Elements beyond Kr have scalar-relativistic core potentials, and lighter ones no relativity.", "search": "The learned potential OrbMol-v2 searched each molecule's shapes, conformers and spins. It sought the path from random guesses with the bonds half made, and by drawing the free molecules together, and followed each saddle down on both sides. Isomers of one complex are taken to interconvert freely.", "structures": "The lowest few forms of each molecule and the lowest path's saddles were relaxed in ωB97X-D3(BJ), in def2-TZVP with def2-SVP on C and H. So were that path's intermediates, and the reactants' complex and the deepest one where the potential binds them by over 34 kJ/mol, in one whole spin. That functional also gave the harmonic vibrations (by finite differences), the dipoles, the Mayer bond orders and the Hirshfeld charges, whose free atoms are spherical, spin-restricted Hartree–Fock ones.", "energies": "Single points on those structures in def2-TZVPD, with no counterpoise correction. ωB97M-V is the main method, and each molecule has the spin that is lowest in it. Open shells are unrestricted, and so is a singlet saddle, pair's complex or molecule with a partly filled d shell, where ωB97X-D3(BJ) finds that lower. Those states were tested for stability only in that functional, from which the others start. The d⁰ molecules of Cr, Ru and Os were tested too, unless a doubt says otherwise, but are taken as open shells only where all four functionals prefer that by 8 kJ/mol or more, since exact exchange favours it. Other singlet molecules are restricted and untested. r²SCAN has no exact exchange, and usually puts barriers too low. Spin–orbit coupling is left out, but for the levels of free O, OH and halogen atoms, which are from separate first-order PBE0 runs in our DFT code.", "CCSD(T)": "On restricted Hartree–Fock orbitals with a frozen core, in def2-TZVPP, plus MP2's change on going to def2-QZVPP. It isn't extrapolated to a complete basis. Transition metals' outer s and p shells, and the d shells of Ga to Br and In to I, are correlated in these valence bases with no counterpoise correction, which overbinds their saddles and complexes (by up to 26 kJ/mol, or 39%, in a few tests in MP2).", "thermal_terms": "Ideal gases at 1 bar, of rigid rotors with unscaled harmonic vibrations, each in one conformer. The entropy of modes under about 100 cm⁻¹ is damped by Grimme's formula. All the methods share these terms.", "rates": "Transition-state theory from the free reactants over each saddle, with Eckart's tunnelling. That is in series with their meeting, as hard spheres 5 Å across, and with the products' parting, by detailed balance with such a meeting (or for a single product, with its falling apart at kT/h). They're forward rates, in the limit of high pressure, with any complex in a steady state. An error of 10 kJ/mol changes one eightfold at 300 °C. The shared entropies' error can be tenfold too, and isn't in the spread."}, "known_errors": ["Against measurements on small molecules, ωB97M-V missed three of our five marks. Its reaction enthalpies are off by 7 kJ/mol on average (8%) in 27 cases with no transition metal, which passed, and by 20 (24%) in 14 with one, which missed. Its 16 rates of abstraction are off threefold on average, which passed. Its 12 other rates are off twentyfold, and their changes between like cases by 106%, which missed. The worst are its only two of transition metals: Ti(NMe2)4 with NH3 is ten million times too slow, for no known reason, and Fe(CO)4 with H2, which changes spin, 20,000 times too fast. Its 20 activation energies are off by 7 kJ/mol (42%), which missed. In that order CCSD(T), which lacks that Ti case, is off by 6%, 16%, elevenfold, eightfold and 21%. Four more cases have no calculated rate. Nearly all the rates are of silanes and germanes, and none is of Mo, W, Ru, Rh or Ir, nor of an exchange between centres, a silylation, an addition to an oxo or a transfer of O.", "In 47 random cases with a rate, most of them small, a separate search from other random starts gave one over ten times higher in 1 (2%), by 300,000 times, and over ten times lower in 2.", "DFT refines only the potential's lowest saddle for a stage, unless that fails. "], "molecules": {"WCl6": {"spin": "singlet", "reacting_bonds": ["W–Cl 2.27 Å, order 1.17"], "charges_e": ["W +0.57"], "dipole_D": 0.01, "symmetry_number": 24}, "SiH3N(CH3)2": {"spin": "singlet", "reacting_bonds": ["Si–N 1.72 Å, order 1.11"], "charges_e": ["Si +0.34"], "dipole_D": 1.06, "symmetry_number": 1}, "W(N(CH3)2)Cl5": {"spin": "singlet", "reacting_bonds": ["W–N 1.92 Å, order 1.31"], "charges_e": ["W +0.58"], "dipole_D": 5.83, "symmetry_number": 2}, "SiH3Cl": {"spin": "singlet", "reacting_bonds": ["Si–Cl 2.05 Å, order 1.13"], "charges_e": ["Si +0.34"], "dipole_D": 1.34, "symmetry_number": 3}}, "reaction_enthalpy_at_298_K_kJ_mol": {"ωB97M-V": -82.8, "PW6B95-D3(BJ)": -77.8, "PBE0-D3(BJ)": -75.7, "r²SCAN-D4": -73.8, "CCSD(T)": -97.3, "range": "23.5 kJ/mol, 29% of their mean size", "signs": "agree"}, "of_which_zero_point_kJ_mol": 0.7, "reaction_entropy_at_298_K_J_mol_K": 1.8, "ωB97M-V_reaction_free_energy_at_1_bar_kJ_mol": {"100 °C": -83.3, "200 °C": -83.2, "300 °C": -83.0, "400 °C": -82.9}, "paths": [{"whole_spin": "singlet", "tries": 152, "path": "The lowest found. A lower one may exist.", "stages": [{"imaginary_mode_cm-1": "136i", "enthalpy_over_the_free_reactants_at_298_K_kJ_mol": {"ωB97M-V": 78.7, "PW6B95-D3(BJ)": 79.8, "PBE0-D3(BJ)": 92.7, "r²SCAN-D4": 104.8, "range": "26.1 kJ/mol, 29% of their mean size", "signs": "agree"}, "of_which_zero_point_kJ_mol": 12.7, "entropy_at_298_K_J_mol_K": -208.5, "parting": ["W–Cl 2.69 Å, order 0.47", "Si–N 2.28 Å, order 0.34"], "forming": ["W–N 2.16 Å, order 0.73", "Si–Cl 2.14 Å, order 0.86"], "charge_on_the_first_reactants_atoms_e": 0.04, "structure_Å": "W 0.00 0.00 0.00; Cl -0.25 1.58 -2.17; Cl -2.28 0.13 -0.61; Cl -0.18 2.04 1.00; Cl 0.02 -1.57 -1.66; Cl -1.07 -0.77 1.90; Cl 1.56 -1.40 0.99; C 2.61 0.02 -1.64; H 2.80 -0.99 -1.26; H 2.04 -0.04 -2.58; H 3.57 0.51 -1.85; N 1.88 0.84 -0.65; C 2.85 1.23 0.39; H 3.57 1.93 -0.06; H 2.35 1.74 1.22; H 3.40 0.36 0.78; Si 1.49 2.76 -1.81; H 2.76 2.38 -2.47; H 1.59 3.42 -0.50; H 0.98 3.85 -2.71"}]}], "rates": {"°C": [100, 200, 300, 400], "log10_rate_constant_cm3_per_molecule_and_s": {"ωB97M-V": [-28.3, -25.7, -24.0, -22.7], "PW6B95-D3(BJ)": [-28.4, -25.8, -24.1, -22.8], "PBE0-D3(BJ)": [-30.2, -27.2, -25.3, -23.8], "r²SCAN-D4": [-31.9, -28.6, -26.4, -24.8], "range": [3.6, 2.9, 2.4, 2.1]}, "ωB97M-V_log10_chance_per_collision": [-18.7, -16.2, -14.5, -13.3], "ωB97M-V_limited_at_300_°C_by": "a saddle", "ωB97M-V_tunnelling_factor_at_the_highest_saddle": [1.0, 1.0, 1.0, 1.0]}, "doubts": ["Some of these results are doubtful; see the notes after them."], "notes_on_the_results": {"doubts": ["On the potential the singlet saddle's descent towards the reactants stops in a strained form, about 52 kJ/mol over them. The way between the two wasn't sought, so the barrier may be higher."]}, "run_times": ["search over shapes, conformers and spins, with the learned potential OrbMol-v2, 4 runs (5 to 15 atoms): 12 to 47 s each on 4 vCPUs (AMD EPYC).", "ωB97X-D3(BJ) relaxations and vibrations, and single points in four functionals, in PySCF (7 atoms): 543 s on 8 vCPUs (AMD EPYC).", "ωB97X-D3(BJ) relaxations and vibrations, and single points in four functionals, in PySCF, 2 runs (5 to 13 atoms): 37 to 245 s each on 4 vCPUs (AMD EPYC).", "ωB97X-D3(BJ) relaxations and vibrations, and single points in four functionals, in PySCF (15 atoms): 1,049 s on 16 vCPUs (AMD EPYC).", "search for a reaction's path, with the learned potential OrbMol-v2, 2 runs (20 atoms): 607 to 911 s each on 16 vCPUs (AMD EPYC, Intel Xeon).", "ωB97X-D3(BJ) saddle search and vibrations, and single points in four functionals, in PySCF (20 atoms): 2,473 s on 16 vCPUs (AMD EPYC).", "CCSD(T) in a triple-zeta basis, and MP2 in that and a quadruple-zeta one, in PySCF (7 atoms): 1,409 s on 16 vCPUs (AMD EPYC).", "CCSD(T) in a triple-zeta basis, and MP2 in that and a quadruple-zeta one, in PySCF (13 atoms): 349 s on 8 vCPUs (AMD EPYC).", "CCSD(T) in a triple-zeta basis, and MP2 in that and a quadruple-zeta one, in PySCF (15 atoms): 5,685 s on 32 vCPUs (AMD EPYC).", "CCSD(T) in a triple-zeta basis, and MP2 in that and a quadruple-zeta one, in PySCF (5 atoms): 24 s on 4 vCPUs (AMD EPYC)."]}